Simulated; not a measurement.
{"formula": "ThB12H12", "space_group": "Cc", "property": "orbital make-up of the electronic states", "method": {"name": "r²SCAN, with Löwdin's projections of the states", "program": "our DFT code", "known_error": "In our tests on 61 crystals, our DFT code and VASP agreed within 0.05 eV on a centre and 1 point on a share nine times in ten, but another choice of orbitals often changes a share by 10 to 60% of itself, and typically moves a centre by 0.1 eV, or by 0.3 for an early metal's d and 0.7 for a metal's p."}, "notes": ["Our DFT code projects the states on free atoms' orbitals, made orthogonal by Löwdin's method, and our own script averages over energy, so counts and shares are approximate.", "A shell's centre is the mean energy of the middle 80% of its filled states, over all its element's atoms, and its marks are the means around their 10% and 90% points. Its count includes its share of the bonds, so a formally empty shell has one too.", "Energies are from the valence-band top, and states are counted down to −12 eV, or −17 for Th 6d and B 2p. A shell may have gaps between its marks, so its centre is a mean and needn't be a level. Weight in a distant band can pull a mark far out, and the centre too.", "The shares of the highest filled and the lowest empty state are means over any states that are degenerate with them. Those within 0.3 eV can differ, since a flatter band nearby can outweigh that state.", "In reality the 5f states of Th are much changed by spin–orbit coupling and by correlation, which are left out, so their figures are only a rough guide.", "The rest of the states lies in shells that aren't named, such as most elements' outer s, or in no orbital, as between the atoms. Most metals' empty p shells aren't projected on, so their neighbours' counts and shares take in part of that weight.", "The d shell of Th is wide enough to take in part of the neighbours' states, so its weight in the filled states can be too high.", "The f shell of Th is empty in the free atom, so its count is mixed in from other states, and its weight in the filled states depends much on the projection.", "r²SCAN puts the empty f levels of Th too low, so their share of the lowest empty states can be too high.", "These states are calculated without spin–orbit coupling, which would split Th 5f and Th 6d.", "The remaining notes are on the crystal's structure and ground state.", "r²SCAN can choose the wrong magnetic order, or give one to a crystal that really has none."], "caution": "The crystal's structure or ground state is in some doubt; see the notes after the results.", "values": {"filled_shells": {"Th 6d": {"electrons_per_atom": 2.0, "centre_eV": -4.41, "lower_mark_eV": -10.3, "upper_mark_eV": -0.1}, "Th 5f": {"electrons_per_atom": 0.8, "centre_eV": -1.41, "lower_mark_eV": -7.2, "upper_mark_eV": -0.1}, "B 2p": {"electrons_per_atom": 2.3, "centre_eV": -7.4, "lower_mark_eV": -12.3, "upper_mark_eV": -5.4}, "H 1s": {"electrons_per_atom": 0.9, "centre_eV": -7.63, "lower_mark_eV": -10.4, "upper_mark_eV": -5.5}}, "shares_within_0.3_eV_of_the_valence_band_top_percent": {"Th 6d": 42, "Th 5f": 36, "B 2p": 13, "H 1s": 3, "the rest": 6}, "shares_within_0.3_eV_of_the_conduction_band_bottom_percent": {"Th 5f": 43, "B 2p": 23, "Th 6d": 22, "H 1s": 5, "the rest": 7}, "shares_of_the_highest_filled_state_percent": {"Th 6d": 42, "Th 5f": 40, "B 2p": 12, "H 1s": 3, "the rest": 4}, "shares_of_the_lowest_empty_state_percent": {"Th 5f": 30, "Th 6d": 30, "B 2p": 19, "H 1s": 8, "the rest": 13}}, "structure": {"cell": {"a": 7.588, "b": 11.779, "c": 11.042, "beta": 92.76}, "sites": [["Th", "4a", 0, 0.1583, 0], ["B", "4a", 0.0025, 0.2559, 0.2467], ["B", "4a", 0.0907, 0.0885, 0.4881], ["B", "4a", 0.1039, 0.0354, 0.3399], ["B", "4a", 0.1455, 0.234, 0.4891], ["B", "4a", 0.1702, 0.1491, 0.248], ["B", "4a", 0.1971, 0.2717, 0.34], ["B", "4a", 0.2625, 0.1379, 0.3977], ["B", "4a", 0.3314, 0.2917, 0.8399], ["B", "4a", 0.3953, 0.4283, 0.8956], ["B", "4a", 0.4211, 0.3062, 0.9887], ["B", "4a", 0.444, 0.3885, 0.7464], ["B", "4a", 0.488, 0.1903, 0.8963], ["H", "4a", 0.1223, 0.0304, 0.5761], ["H", "4a", 0.145, 0.061, 0.8184], ["H", "4a", 0.1784, 0.2688, 0.8158], ["H", "4a", 0.2125, 0.2751, 0.5793], ["H", "4a", 0.2572, 0.134, 0.1605], ["H", "4a", 0.2873, 0.4988, 0.9198], ["H", "4a", 0.3058, 0.3416, 0.3131], ["H", "4a", 0.3364, 0.295, 0.0757], ["H", "4a", 0.3646, 0.4361, 0.6602], ["H", "4a", 0.4157, 0.1163, 0.4215], ["H", "4a", 0.4534, 0.0943, 0.9168], ["H", "4a", 0.485, 0.1841, 0.6573]], "relaxed_in": "r²SCAN", "starting_structure": "a guess, made by putting other elements into another crystal's structure, and relaxing or resizing it with learned potentials"}, "ground_state": {"method": "r²SCAN", "program": "our DFT code", "energy_above_hull_meV_per_atom": 16, "magnetic_order": "antiferromagnetic"}, "notes_on_the_results": {"notes": ["The remaining notes are on the crystal's structure and ground state.", "The crystal's relaxation began in space group P31c with 50 atoms in the primitive cell, and didn't keep that symmetry.", "Against the structure on which the magnetic orders were first compared, the lowest one's relaxation strains the crystal by up to 6.1% and shifts atoms by up to 0.34 Å.", "In r²SCAN, a gap as narrow as this crystal's is often half the real one, or less."]}, "run_times": {"this_property": ["Our DFT code, r²SCAN single point with density of states (100 atoms, 36 k-points, 200-point k-mesh for the density of states, spin-polarised): 55 min on 16 vCPUs (Intel Xeon)."]}}